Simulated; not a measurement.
{"series": "Diffusion of O along the Σ7 (321)[-111] symmetric tilt boundary of metals", "what_changes": "the host", "about": "These values are gathered from the members' own records, and the series may have further members that aren't given here. A pair of members is compared in the methods that have both. The methods disagree on it if two put it in opposite orders, each by more than any stated margin, and it's otherwise too close to tell if one is within that margin. Signs are counted likewise. A percentage is null where the mean size is within the margin. Agreement between methods doesn't show that they're right.", "quantities": [{"quantity": "activation energy in the easiest direction, in eV", "methods_and_checks": ["r²SCAN forms and saddles in the DFT code, from a learned potential's search, with the other methods as single points on those structures, scaled to their own lattices. They're at 0 K, with one defect in a small periodic cell. Each activation energy counts from the lowest state in its own cell, so a boundary that binds the mover can have a higher one than the crystal and still carry more. H, B, C, N and O were made to travel only as interstitials. This sort missed its lab check, of activation energies in metals. Differences between guests in one metal were off by 0.41 eV, or 148% of their measured size. Differences between metals' self-diffusion were off by 0.50 eV, or 54% of their measured size. Most guests' measurements are of the triple product, which includes segregation, and were compared with the route's top over the guest in the perfect crystal. The median of three of our higher-energy boundaries stood for a polycrystal. Each was taken in its easiest direction, though a real polycrystal needs the harder ones too."], "members": [{"member": "Al (fcc)", "r²SCAN": 0.71, "PBEsol": 0.7, "RPBE": 0.62}, {"member": "Cu (fcc)", "r²SCAN": 0.57, "PBEsol": 0.63, "RPBE": 0.5}, {"member": "Mo (bcc)", "r²SCAN": 0.52, "PBEsol": 0.52, "RPBE": 0.47}, {"member": "Rh (fcc)", "r²SCAN": 0.53, "PBEsol": 0.64, "RPBE": 0.4}, {"member": "Ta (bcc)", "note": "For O on a site, at the boundary: the host can rebuild around it into a structure that is 0.20 eV lower in r²SCAN, at the relaxations' settings. That was set aside, so its forms here are only metastable.", "r²SCAN": 0.85, "PBEsol": 0.83, "RPBE": 0.67}, {"member": "W (bcc)", "r²SCAN": 0.5, "PBEsol": 0.49, "RPBE": 0.48}, {"member": "Ir (fcc)", "r²SCAN": 1.2, "PBEsol": 0.99, "RPBE": 1.14}, {"member": "Au (fcc)", "r²SCAN": 0.29, "PBEsol": 0.22, "RPBE": 0.32}], "agreement": {"margin": 0.05, "all methods": {"on_each_member's_sign": {"agree": 8, "disagree": 0}, "on_each_pair's_order": {"agree": 21, "disagree": 2, "too_close_to_tell": 5}}, "PBEsol against r²SCAN": {"on_each_member's_sign": {"agree": 8, "disagree": 0}, "on_each_pair's_order": {"agree": 23, "disagree": 0, "too_close_to_tell": 5}, "mean_difference": -0.0187, "mean_absolute_difference_as_percent_of_the_mean_size": 9.5, "mean_absolute_difference_in_changes_between_members_as_percent_of_their_mean_size": 33.8}, "RPBE against r²SCAN": {"on_each_member's_sign": {"agree": 8, "disagree": 0}, "on_each_pair's_order": {"agree": 21, "disagree": 0, "too_close_to_tell": 7}, "mean_difference": -0.0712, "mean_absolute_difference_as_percent_of_the_mean_size": 12.2, "mean_absolute_difference_in_changes_between_members_as_percent_of_their_mean_size": 24.6}}}, {"quantity": "segregation energy of the lowest state, in eV (negative where it's bound)", "methods_and_checks": ["r²SCAN forms and saddles in the DFT code, from a learned potential's search, with the other methods as single points on those structures, scaled to their own lattices. They're at 0 K, with one defect in a small periodic cell. Each activation energy counts from the lowest state in its own cell, so a boundary that binds the mover can have a higher one than the crystal and still carry more. H, B, C, N and O were made to travel only as interstitials. This sort missed its lab check, of activation energies in metals. Differences between guests in one metal were off by 0.41 eV, or 148% of their measured size. Differences between metals' self-diffusion were off by 0.50 eV, or 54% of their measured size. Most guests' measurements are of the triple product, which includes segregation, and were compared with the route's top over the guest in the perfect crystal. The median of three of our higher-energy boundaries stood for a polycrystal. Each was taken in its easiest direction, though a real polycrystal needs the harder ones too."], "members": [{"member": "Al (fcc)", "r²SCAN": -0.25, "PBEsol": -0.16, "RPBE": -0.17}, {"member": "Cu (fcc)", "r²SCAN": -0.91, "PBEsol": -0.96, "RPBE": -0.79}, {"member": "Mo (bcc)", "note": "For O as an interstitial, in the perfect crystal: its path is nearly flat, and in r²SCAN, PBEsol and RPBE the point that the search took for its top lies under its lowest form, so the energies count from that point, and the barrier is the size of their difference.", "r²SCAN": -2.41, "PBEsol": -2.36, "RPBE": -2.23}, {"member": "Rh (fcc)", "r²SCAN": -0.99, "PBEsol": -1.22, "RPBE": -0.94}, {"member": "Ta (bcc)", "note": "For O on a site, at the boundary: the host can rebuild around it into a structure that is 0.20 eV lower in r²SCAN, at the relaxations' settings. That was set aside, so its forms here are only metastable.", "r²SCAN": -0.22, "PBEsol": -0.32, "RPBE": -0.24}, {"member": "W (bcc)", "r²SCAN": -3.05, "PBEsol": -2.93, "RPBE": -2.84}, {"member": "Ir (fcc)", "r²SCAN": -1.12, "PBEsol": -1.32, "RPBE": -1.14}, {"member": "Au (fcc)", "r²SCAN": -0.38, "PBEsol": -0.59, "RPBE": -0.32}], "agreement": {"margin": 0.05, "all methods": {"on_each_member's_sign": {"agree": 8, "disagree": 0}, "on_each_pair's_order": {"agree": 27, "disagree": 0, "too_close_to_tell": 1}}, "PBEsol against r²SCAN": {"on_each_member's_sign": {"agree": 8, "disagree": 0}, "on_each_pair's_order": {"agree": 27, "disagree": 0, "too_close_to_tell": 1}, "mean_difference": -0.0662, "mean_absolute_difference_as_percent_of_the_mean_size": 11.3, "mean_absolute_difference_in_changes_between_members_as_percent_of_their_mean_size": 14.4}, "RPBE against r²SCAN": {"on_each_member's_sign": {"agree": 8, "disagree": 0}, "on_each_pair's_order": {"agree": 27, "disagree": 0, "too_close_to_tell": 1}, "mean_difference": 0.0825, "mean_absolute_difference_as_percent_of_the_mean_size": 7.9, "mean_absolute_difference_in_changes_between_members_as_percent_of_their_mean_size": 8.6}}}, {"quantity": "activation energy in the easiest direction less the perfect crystal's, in eV", "methods_and_checks": ["r²SCAN forms and saddles in the DFT code, from a learned potential's search, with the other methods as single points on those structures, scaled to their own lattices. They're at 0 K, with one defect in a small periodic cell. Each activation energy counts from the lowest state in its own cell, so a boundary that binds the mover can have a higher one than the crystal and still carry more. H, B, C, N and O were made to travel only as interstitials. This sort missed its lab check, of activation energies in metals. Differences between guests in one metal were off by 0.41 eV, or 148% of their measured size. Differences between metals' self-diffusion were off by 0.50 eV, or 54% of their measured size. Most guests' measurements are of the triple product, which includes segregation, and were compared with the route's top over the guest in the perfect crystal. The median of three of our higher-energy boundaries stood for a polycrystal. Each was taken in its easiest direction, though a real polycrystal needs the harder ones too."], "members": [{"member": "Al (fcc)", "r²SCAN": -0.52, "PBEsol": -0.34, "RPBE": -0.39}, {"member": "Cu (fcc)", "r²SCAN": -0.02, "PBEsol": 0.06, "RPBE": 0.03}, {"member": "Mo (bcc)", "note": "For O as an interstitial, in the perfect crystal: its path is nearly flat, and in r²SCAN, PBEsol and RPBE the point that the search took for its top lies under its lowest form, so the energies count from that point, and the barrier is the size of their difference.", "r²SCAN": 0.49, "PBEsol": 0.45, "RPBE": 0.37}, {"member": "Rh (fcc)", "r²SCAN": -1.0, "PBEsol": -0.84, "RPBE": -0.93}, {"member": "Ta (bcc)", "note": "For O on a site, at the boundary: the host can rebuild around it into a structure that is 0.20 eV lower in r²SCAN, at the relaxations' settings. That was set aside, so its forms here are only metastable.", "r²SCAN": -0.22, "PBEsol": -0.21, "RPBE": -0.22}, {"member": "W (bcc)", "r²SCAN": 0.33, "PBEsol": 0.29, "RPBE": 0.27}, {"member": "Ir (fcc)", "r²SCAN": -1.66, "PBEsol": -1.66, "RPBE": -1.49}, {"member": "Au (fcc)", "r²SCAN": -0.28, "PBEsol": -0.41, "RPBE": -0.24}], "agreement": {"margin": 0.05, "all methods": {"on_each_member's_sign": {"agree": 7, "disagree": 0, "too_close_to_tell": 1}, "on_each_pair's_order": {"agree": 26, "disagree": 1, "too_close_to_tell": 1}}, "PBEsol against r²SCAN": {"on_each_member's_sign": {"agree": 7, "disagree": 0, "too_close_to_tell": 1}, "on_each_pair's_order": {"agree": 27, "disagree": 1}, "mean_difference": 0.0275, "mean_absolute_difference_as_percent_of_the_mean_size": 14.2, "mean_absolute_difference_in_changes_between_members_as_percent_of_their_mean_size": 15.2}, "RPBE against r²SCAN": {"on_each_member's_sign": {"agree": 7, "disagree": 0, "too_close_to_tell": 1}, "on_each_pair's_order": {"agree": 27, "disagree": 0, "too_close_to_tell": 1}, "mean_difference": 0.035, "mean_absolute_difference_as_percent_of_the_mean_size": 14.2, "mean_absolute_difference_in_changes_between_members_as_percent_of_their_mean_size": 13.8}}}, {"quantity": "activation energy of that mover's dilute flux in the easiest direction less the perfect crystal's, in eV (with the segregation energy counted)", "methods_and_checks": ["r²SCAN forms and saddles in the DFT code, from a learned potential's search, with the other methods as single points on those structures, scaled to their own lattices. They're at 0 K, with one defect in a small periodic cell. Each activation energy counts from the lowest state in its own cell, so a boundary that binds the mover can have a higher one than the crystal and still carry more. H, B, C, N and O were made to travel only as interstitials. This sort missed its lab check, of activation energies in metals. Differences between guests in one metal were off by 0.41 eV, or 148% of their measured size. Differences between metals' self-diffusion were off by 0.50 eV, or 54% of their measured size. Most guests' measurements are of the triple product, which includes segregation, and were compared with the route's top over the guest in the perfect crystal. The median of three of our higher-energy boundaries stood for a polycrystal. Each was taken in its easiest direction, though a real polycrystal needs the harder ones too."], "members": [{"member": "Al (fcc)", "r²SCAN": -0.77, "PBEsol": -0.5, "RPBE": -0.56}, {"member": "Cu (fcc)", "r²SCAN": -0.93, "PBEsol": -0.9, "RPBE": -0.75}, {"member": "Mo (bcc)", "note": "For O as an interstitial, in the perfect crystal: its path is nearly flat, and in r²SCAN, PBEsol and RPBE the point that the search took for its top lies under its lowest form, so the energies count from that point, and the barrier is the size of their difference.", "r²SCAN": -1.92, "PBEsol": -1.92, "RPBE": -1.86}, {"member": "Rh (fcc)", "r²SCAN": -1.99, "PBEsol": -2.06, "RPBE": -1.87}, {"member": "Ta (bcc)", "note": "For O on a site, at the boundary: the host can rebuild around it into a structure that is 0.20 eV lower in r²SCAN, at the relaxations' settings. That was set aside, so its forms here are only metastable.", "r²SCAN": -0.44, "PBEsol": -0.53, "RPBE": -0.46}, {"member": "W (bcc)", "r²SCAN": -2.72, "PBEsol": -2.64, "RPBE": -2.57}, {"member": "Ir (fcc)", "r²SCAN": -2.78, "PBEsol": -2.98, "RPBE": -2.63}, {"member": "Au (fcc)", "r²SCAN": -0.66, "PBEsol": -1.0, "RPBE": -0.56}], "agreement": {"margin": 0.05, "all methods": {"on_each_member's_sign": {"agree": 8, "disagree": 0}, "on_each_pair's_order": {"agree": 24, "disagree": 2, "too_close_to_tell": 2}}, "PBEsol against r²SCAN": {"on_each_member's_sign": {"agree": 8, "disagree": 0}, "on_each_pair's_order": {"agree": 25, "disagree": 2, "too_close_to_tell": 1}, "mean_difference": -0.04, "mean_absolute_difference_as_percent_of_the_mean_size": 8.8, "mean_absolute_difference_in_changes_between_members_as_percent_of_their_mean_size": 19.5}, "RPBE against r²SCAN": {"on_each_member's_sign": {"agree": 8, "disagree": 0}, "on_each_pair's_order": {"agree": 26, "disagree": 0, "too_close_to_tell": 2}, "mean_difference": 0.119, "mean_absolute_difference_as_percent_of_the_mean_size": 8.1, "mean_absolute_difference_in_changes_between_members_as_percent_of_their_mean_size": 7.6}}}]}